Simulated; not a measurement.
{"formula": "Y3Ir2Sn3", "space_group": "Cmcm", "property": "plasma frequency and Fermi velocity", "method": {"name": "r²SCAN", "program": "The DFT code and BoltzTraP2 26.3.1", "known_error": "In our tests on 28 metals, its plasma frequencies missed the measured ones by 13% in the median and were mostly too high, most of all in the magnets Fe and FeSn, at 1.7 and 2.6 times the measured."}, "notes": ["BoltzTraP2 interpolated the bands from 707 irreducible k-points. The sums over the Fermi surface are at 300 K, without spin–orbit coupling. The plasma frequency is Drude's, unscreened. All electrons are taken to have one mean free path λ, which isn't calculated. Correlations that make electrons heavier are left out."], "values": {"plasma_frequency_eV": 2.93, "rms_fermi_velocity_1e5_m_per_s": 3.91, "resistivity_times_mean_free_path_1e-16_ohm_m2": 24.2, "lowest_plasma_frequency_eV": 2.27, "highest_plasma_frequency_eV": 3.8, "resistivity_times_mean_free_path_along_best_axis_1e-16_ohm_m2": 16.6, "resistivity_times_mean_free_path_along_worst_axis_1e-16_ohm_m2": 35.8}, "structure": {"cell": {"a": 4.539, "b": 10.795, "c": 15.069}, "sites": [["Y", "4c", 0, 0.1528, 0.25], ["Y", "8f", 0, 0.4256, 0.1109], ["Ir", "8f", 0, 0.2978, 0.6091], ["Sn", "4c", 0, 0.8566, 0.25], ["Sn", "8f", 0, 0.1348, 0.0339]], "relaxed_in": "r²SCAN", "starting_structure": "a guess, made by putting other elements into a known structure and scaling its cell"}, "ground_state": {"method": "r²SCAN", "program": "dft", "energy_above_hull_meV_per_atom": 12, "magnetic_order": "none"}, "notes_on_the_results": {"notes": ["The plasma frequency is 3.80 eV along a, 2.49 along c and 2.27 along b, with a root mean square of 2.93. On their own k-mesh, these sums have 0.50 states per eV and atom at the Fermi level.", "The resistivity times λ is 16.6 × 10⁻¹⁶ Ω m² along a, 28.0 along c and 35.8 along b, with a harmonic mean of 24.2."]}, "run_times": {"this_property": ["r²SCAN single point with band energies, 7 runs (16 atoms, 180 k-points): from 17 s (bands at 134 k-points) to 1.8 min (bands at 707 k-points) on 16 vCPUs, summing to 8.0 min.", "BoltzTraP2, band interpolation and Boltzmann transport, 4 runs (16 atoms, 8 bands): from 3 s (50 irreducible k-points) to 5 s (707 irreducible k-points) on 4 vCPUs (AMD EPYC), summing to 14 s.", "Together these used 2.1 vCPU-hours."]}}